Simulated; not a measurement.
{"reaction": "WF6 + Si(OSiH3)3 → WF5 + SiF(OSiH3)3", "site": "Si(OSiH3)3 stands for an E′ centre, which is a threefold Si with an unpaired electron. The surface is silica.", "what": "Abstraction. It breaks W–F, and makes Si–F.", "about": "In area-selective deposition, unwanted growth often starts at a few sites or flaws of the surface that should stay bare. This is one first reaction at such a site, of a precursor, a fragment of one, an inhibitor, a co-reactant or a by-product. The second reactant is a small molecule that stands for one site of a surface, and its other groups only cap the bonds that would go on into the solid. It's free in the gas, so it lacks the solid's stiffness, crowding and neighbouring sites, and a cap that bends round and binds can set a value or a trend. Each molecule is taken as a monomer, though some dimerise, as many of Al's do. The entropies and rates are those of two free molecules, so they don't give a chance of sticking to a surface. The reaction was listed by rule, so the same pair may react faster in another way, and its molecules may never have been made. A complex may be held by a cap, and needn't be the lowest. Formulas show which atoms were joined at the start, and no multiple bonds.", "method": {"program": "PySCF 2.15.1, in Gaussian basis sets with density fitting. Elements beyond Kr have scalar-relativistic core potentials, and lighter ones no relativity.", "search": "The learned potential OrbMol-v2 searched each molecule's shapes, conformers and spins. It sought the path from random guesses with the bonds half made, and by drawing the free molecules together, and followed each saddle down on both sides. Isomers of one complex are taken to interconvert freely.", "structures": "The lowest few forms of each molecule and the lowest path's saddles were relaxed in ωB97X-D3(BJ), in def2-TZVP with def2-SVP on C and H. So were that path's intermediates, and the reactants' complex and the deepest one where the potential binds them by over 34 kJ/mol, in one whole spin. That functional also gave the harmonic vibrations (by finite differences), the dipoles, the Mayer bond orders and the Hirshfeld charges, whose free atoms are spherical, spin-restricted Hartree–Fock ones. A structure that is marked as repeated is ωB97X-V's instead, as are its vibrations.", "energies": "Single points on those structures in def2-TZVPD, with no counterpoise correction. ωB97M-V is the main method, and each molecule has the spin that is lowest in it. Open shells are unrestricted, and so is a singlet saddle, pair's complex or molecule with a partly filled d shell, where ωB97X-D3(BJ) finds that lower. Those states were tested for stability only in that functional, from which the others start. The d⁰ molecules of Cr, Ru and Os were tested too, unless a doubt says otherwise, but are taken as open shells only where all four functionals prefer that by 8 kJ/mol or more, since exact exchange favours it. Other singlet molecules are restricted and untested. r²SCAN has no exact exchange, and usually puts barriers too low. Spin–orbit coupling is left out, but for the levels of free O, OH and halogen atoms, which are from separate first-order PBE0 runs in our DFT code.", "CCSD(T)": "On restricted Hartree–Fock orbitals with a frozen core, in def2-TZVPP, plus MP2's change on going to def2-QZVPP. It isn't extrapolated to a complete basis. Transition metals' outer s and p shells, and the d shells of Ga to Br and In to I, are correlated in these valence bases with no counterpoise correction, which overbinds their saddles and complexes (by up to 26 kJ/mol, or 39%, in a few tests in MP2).", "thermal_terms": "Ideal gases at 1 bar, of rigid rotors with unscaled harmonic vibrations, each in one conformer. The entropy of modes under about 100 cm⁻¹ is damped by Grimme's formula. All the methods share these terms.", "rates": "Transition-state theory from the free reactants over each saddle, with Eckart's tunnelling. That is in series with their meeting, as hard spheres 5 Å across, and with the products' parting, by detailed balance with such a meeting (or for a single product, with its falling apart at kT/h). They're forward rates, in the limit of high pressure, with any complex in a steady state. An error of 10 kJ/mol changes one eightfold at 300 °C. The shared entropies' error can be tenfold too, and isn't in the spread."}, "known_errors": ["Against measurements on small molecules, ωB97M-V missed three of our five marks. Its reaction enthalpies are off by 7 kJ/mol on average (8%) in 27 cases with no transition metal, which passed, and by 20 (24%) in 14 with one, which missed. Its 16 rates of abstraction are off threefold on average, which passed. Its 12 other rates are off twentyfold, and their changes between like cases by 106%, which missed. The worst are its only two of transition metals: Ti(NMe2)4 with NH3 is ten million times too slow, for no known reason, and Fe(CO)4 with H2, which changes spin, 20,000 times too fast. Its 20 activation energies are off by 7 kJ/mol (42%), which missed. In that order CCSD(T), which lacks that Ti case, is off by 6%, 16%, elevenfold, eightfold and 21%. Four more cases have no calculated rate. Nearly all the rates are of silanes and germanes, and none is of Mo, W, Ru, Rh or Ir, nor of an exchange between centres, a silylation, an addition to an oxo or a transfer of O.", "In 47 random cases with a rate, most of them small, a separate search from other random starts gave one over ten times higher in 1 (2%), by 300,000 times, and over ten times lower in 2.", "DFT refines only the potential's lowest saddle for a stage, unless that fails. ", "No site's model was checked against a measurement on a surface. So a small difference between two sites may be chance."], "molecules": {"WF6": {"spin": "singlet", "reacting_bonds": ["W–F 1.84 Å, order 1.09"], "charges_e": ["W +0.99"], "dipole_D": 0.0, "symmetry_number": 24}, "Si(OSiH3)3": {"spin": "doublet", "dipole_D": 0.33, "symmetry_number": 3}, "WF5": {"spin": "doublet", "charges_e": ["W +0.94"], "dipole_D": 0.72, "symmetry_number": 2}, "SiF(OSiH3)3": {"spin": "singlet", "reacting_bonds": ["Si–F 1.58 Å, order 1.22"], "charges_e": ["Si +0.63"], "dipole_D": 2.32, "symmetry_number": 3}}, "reaction_enthalpy_at_298_K_kJ_mol": {"ωB97M-V": -203.0, "PW6B95-D3(BJ)": -185.6, "PBE0-D3(BJ)": -173.7, "r²SCAN-D4": -134.4, "CCSD(T)": -193.4, "range": "68.6 kJ/mol, 39% of their mean size", "signs": "agree"}, "of_which_zero_point_kJ_mol": 1.5, "reaction_entropy_at_298_K_J_mol_K": 19.8, "ωB97M-V_reaction_free_energy_at_1_bar_kJ_mol": {"100 °C": -210.5, "200 °C": -212.7, "300 °C": -214.8, "400 °C": -216.9}, "paths": [{"whole_spin": "doublet", "tries": 224, "path": "The lowest found. A lower one may exist.", "stages": [{"saddle_between": "the reactants' complex and the products' complex, by descents in DFT", "imaginary_mode_cm-1": "570i", "enthalpy_over_the_free_reactants_at_298_K_kJ_mol": {"ωB97M-V": -1.7, "PW6B95-D3(BJ)": -22.8, "PBE0-D3(BJ)": -15.3, "r²SCAN-D4": -20.1, "range": "21.1 kJ/mol, 141% of their mean size", "signs": "too near zero to tell"}, "of_which_zero_point_kJ_mol": -1.2, "entropy_at_298_K_J_mol_K": -143.4, "parting": ["W–F 1.86 Å, order 0.96"], "forming": ["Si–F 2.92 Å, order 0.05"], "other_bonds_between_the_two": ["W–Si 3.91 Å, order 0.21"], "charge_on_the_first_reactants_atoms_e": -0.09, "spin_on_them": 0.29, "structure_Å": "W 0.00 0.00 0.00; F -1.08 0.06 -1.51; F -1.08 -1.27 0.80; F -0.98 1.36 0.75; F 1.12 -0.07 1.46; F 0.98 -1.32 -0.84; F 1.08 1.26 -0.84; Si -1.14 3.26 -5.12; H -1.24 2.80 -6.53; H -0.89 4.72 -5.07; H -2.39 2.93 -4.39; O 0.15 2.51 -4.39; Si 0.54 1.10 -3.71; O 2.14 0.89 -3.67; Si 3.53 1.16 -2.81; H 3.66 0.13 -1.75; H 4.66 1.06 -3.76; H 3.49 2.52 -2.21; O -0.17 -0.12 -4.49; Si -0.25 -1.78 -4.47; H -0.68 -2.22 -5.81; H 1.08 -2.34 -4.14; H -1.24 -2.21 -3.45"}], "lowest_complexes_found": [{"what": "the reactants' complex", "enthalpy_over_the_free_reactants_at_298_K_kJ_mol": {"ωB97M-V": -14.3, "PW6B95-D3(BJ)": -22.2, "PBE0-D3(BJ)": -14.4, "r²SCAN-D4": -14.1, "range": "8.1 kJ/mol, 50% of their mean size", "signs": "agree"}, "entropy_at_298_K_J_mol_K": -158.7, "parting": ["W–F 1.84 Å, order 1.04"], "forming": ["Si–F 3.32 Å, order 0.00"], "charge_on_the_first_reactants_atoms_e": 0.11, "spin_on_them": 0.0}]}], "rates": {"°C": [100, 200, 300, 400], "log10_rate_constant_cm3_per_molecule_and_s": {"ωB97M-V": [-13.8, -13.8, -13.7, -13.7], "PW6B95-D3(BJ)": [-10.9, -11.5, -11.8, -12.1], "PBE0-D3(BJ)": [-11.9, -12.3, -12.5, -12.6], "r²SCAN-D4": [-11.2, -11.7, -12.1, -12.3], "range": [2.9, 2.3, 1.9, 1.6]}, "ωB97M-V_log10_chance_per_collision": [-4.1, -4.2, -4.2, -4.2], "ωB97M-V_limited_at_300_°C_by": "a saddle", "ωB97M-V_tunnelling_factor_at_the_highest_saddle": [1.0, 1.0, 1.0, 1.0]}, "doubts": ["An open 5d shell has strong spin–orbit coupling, which is left out, and can move these energies by tens of kJ/mol.", "Some of these results are doubtful; see the notes after them."], "notes_on_the_results": {"doubts": ["Its highest saddle lies below the free reactants in electronic energy, where transition-state theory overstates the rate. No barrier was sought on the way into the complex before it."]}, "run_times": ["search over shapes, conformers and spins, with the learned potential OrbMol-v2, 4 runs (6 to 17 atoms): 15 to 60 s each on 4 vCPUs (AMD EPYC, Intel Xeon).", "ωB97X-D3(BJ) relaxations and vibrations, and single points in four functionals, in PySCF, 2 runs (7 to 16 atoms): 278 to 1,794 s each on 8 vCPUs (AMD EPYC).", "ωB97X-D3(BJ) relaxations and vibrations, and single points in four functionals, in PySCF, 2 runs (6 to 17 atoms): 508 to 857 s each on 16 vCPUs (AMD EPYC).", "search for a reaction's path, with the learned potential OrbMol-v2, 2 runs (23 atoms): 492 to 756 s each on 16 vCPUs (Intel Xeon).", "ωB97X-D3(BJ) saddle search and vibrations, and single points in four functionals, in PySCF (23 atoms): 18,756 s on 32 vCPUs (AMD EPYC).", "ωB97X-D3(BJ) relaxation of a complex, its vibrations, and single points in four functionals, in PySCF, 2 runs (23 atoms): 6,220 to 6,970 s each on 32 vCPUs (AMD EPYC).", "ωB97X-V relaxation of a complex, its vibrations, and single points in four functionals, in PySCF (23 atoms): 8,752 s on 32 vCPUs (AMD EPYC).", "CCSD(T) in a triple-zeta basis, and MP2 in that and a quadruple-zeta one, in PySCF, 2 runs (6 to 7 atoms): 630 to 1,943 s each on 16 vCPUs (AMD EPYC, Intel Xeon).", "CCSD(T) in a triple-zeta basis, and MP2 in that and a quadruple-zeta one, in PySCF, 2 runs (16 to 17 atoms): 2,596 to 6,995 s each on 32 vCPUs (AMD EPYC)."]}